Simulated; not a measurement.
{"series": "Wet etching by HO₂⁻, as an oxidant, with 1 further water molecule: Si–SiH₃, with H or SiH₃ on the centre", "what_changes": "the number of SiH₃ groups on the centre", "about": "These values are gathered from the members' own records, and the series may have further members that aren't given here. A pair of members is compared in the methods that have both. The methods disagree on it if two put it in opposite orders, each by more than any stated margin, and it's otherwise too close to tell if one is within that margin. Signs are counted likewise. A percentage is null where the mean size is within the margin. Agreement between methods doesn't show that they're right.", "quantities": [{"quantity": "the free-energy barrier at 25 °C, in kJ/mol, as the largest rise from the separate reactants, their complex or an intermediate", "methods_and_checks": ["Each cluster is a free molecule, whose name gives the bond that breaks after a dash, or as atoms 1 and 2 of its SMILES, and one step's rate isn't a film's etch rate. The functionals' values are def2-TZVPD single points by PySCF 2.15.1, in SMD water unless another continuum is named, on B3LYP-D4's structures, which a learned potential proposed, and with B3LYP-D4's vibrations. Any CCSD(T) is Psi4 1.11's DLPNO, with MP2's correction to the basis limit and ωB97M-V's solvation. The separate reactants are the cluster alone, and the etchant with its waters, each at 1 mol/L but for water, which is pure. Every method's barrier is along the path whose top is the lowest found by ωB97M-V, though it may start from a minimum beside that path, and every method's highest free energy is on that same path, which needn't be the lowest by the other methods. These calculations missed their check against measurements. ωB97M-V's barriers are 13 kJ/mol (17%) off on average for molecules in water, and order 49 of 53 clearly different pairs rightly, but its differences are about as far off as the measured ones are large. Against films' etch rates it's 27 kJ/mol (30%) off for Si, Ge and their compounds, and 44 (54%) too low for metals' oxides. It orders only 24 of 35 clear pairs of films rightly, and wrongly makes nitride faster than silica in dilute HF, and Ge slower than Si in H₂O₂.", "The continuum alone hydrates a small ion too weakly, so with few waters the separate reactants lie too high, by tens of kJ/mol where there are none, and the levels above them are too low. The barrier can still be much higher, with so little water to carry a proton or hydrate the group that leaves.", "In our oxidations by peroxides, ωB97M-V is on average 14 kJ/mol (about 12% of the barrier) above CCSD(T) at 100 highest saddles whose O–O is over 1.7 Å, by up to 49, but on average level with it at 292 shorter ones. So a barrier with a long O–O is probably too high, and its choice between two mechanisms with unlike O–O lengths is unreliable.", "The products' complex is the lowest oxidised form that was found, which may lie further steps beyond the last saddle."], "members": [{"member": "SiH₃–SiH₃", "note": "Oxidation in several steps.", "ωB97M-V": 37.7, "PBE0-D3(BJ)": 29.8, "r²SCAN-D4": 24.8, "LC-ωPBE-D3(BJ)": 60.9, "CCSD(T)": 30.8, "ωB97M-V in C-PCM": 27.7}, {"member": "SiH₂(SiH₃)–SiH₃", "note": "Oxidation in several steps.", "ωB97M-V": 36.5, "PBE0-D3(BJ)": 30.6, "r²SCAN-D4": 25.1, "LC-ωPBE-D3(BJ)": 60.7, "CCSD(T)": 31.6, "ωB97M-V in C-PCM": 26.1}, {"member": "SiH(SiH₃)₂–SiH₃", "note": "Oxidation in several steps.", "ωB97M-V": 29.6, "PBE0-D3(BJ)": 35.0, "r²SCAN-D4": 27.9, "LC-ωPBE-D3(BJ)": 52.2, "CCSD(T)": 33.3, "ωB97M-V in C-PCM": 21.4}], "agreement": {"margin": 4.0, "all methods": {"on_each_member's_sign": {"agree": 3, "disagree": 0}, "on_each_pair's_order": {"agree": 0, "disagree": 2, "too_close_to_tell": 1}}, "PBE0-D3(BJ) against ωB97M-V": {"on_each_member's_sign": {"agree": 3, "disagree": 0}, "on_each_pair's_order": {"agree": 0, "disagree": 2, "too_close_to_tell": 1}, "mean_difference": -2.8, "mean_absolute_difference_as_percent_of_the_mean_size": 18.5, "mean_absolute_difference_in_changes_between_members_as_percent_of_their_mean_size": 164.2}, "r²SCAN-D4 against ωB97M-V": {"on_each_member's_sign": {"agree": 3, "disagree": 0}, "on_each_pair's_order": {"agree": 0, "disagree": 0, "too_close_to_tell": 3}, "mean_difference": -8.67, "mean_absolute_difference_as_percent_of_the_mean_size": 25.0, "mean_absolute_difference_in_changes_between_members_as_percent_of_their_mean_size": 138.3}, "LC-ωPBE-D3(BJ) against ωB97M-V": {"on_each_member's_sign": {"agree": 3, "disagree": 0}, "on_each_pair's_order": {"agree": 2, "disagree": 0, "too_close_to_tell": 1}, "mean_difference": 23.3, "mean_absolute_difference_as_percent_of_the_mean_size": 67.4, "mean_absolute_difference_in_changes_between_members_as_percent_of_their_mean_size": 19.8}, "CCSD(T) against ωB97M-V": {"on_each_member's_sign": {"agree": 3, "disagree": 0}, "on_each_pair's_order": {"agree": 0, "disagree": 0, "too_close_to_tell": 3}, "mean_difference": -2.7, "mean_absolute_difference_as_percent_of_the_mean_size": 14.9, "mean_absolute_difference_in_changes_between_members_as_percent_of_their_mean_size": 130.9}, "ωB97M-V in C-PCM against ωB97M-V": {"on_each_member's_sign": {"agree": 3, "disagree": 0}, "on_each_pair's_order": {"agree": 2, "disagree": 0, "too_close_to_tell": 1}, "mean_difference": -9.53, "mean_absolute_difference_as_percent_of_the_mean_size": 27.6, "mean_absolute_difference_in_changes_between_members_as_percent_of_their_mean_size": 27.2}}}, {"quantity": "the path's highest free energy above the separate reactants at 25 °C, in kJ/mol", "methods_and_checks": ["Each cluster is a free molecule, whose name gives the bond that breaks after a dash, or as atoms 1 and 2 of its SMILES, and one step's rate isn't a film's etch rate. The functionals' values are def2-TZVPD single points by PySCF 2.15.1, in SMD water unless another continuum is named, on B3LYP-D4's structures, which a learned potential proposed, and with B3LYP-D4's vibrations. Any CCSD(T) is Psi4 1.11's DLPNO, with MP2's correction to the basis limit and ωB97M-V's solvation. The separate reactants are the cluster alone, and the etchant with its waters, each at 1 mol/L but for water, which is pure. Every method's barrier is along the path whose top is the lowest found by ωB97M-V, though it may start from a minimum beside that path, and every method's highest free energy is on that same path, which needn't be the lowest by the other methods. These calculations missed their check against measurements. ωB97M-V's barriers are 13 kJ/mol (17%) off on average for molecules in water, and order 49 of 53 clearly different pairs rightly, but its differences are about as far off as the measured ones are large. Against films' etch rates it's 27 kJ/mol (30%) off for Si, Ge and their compounds, and 44 (54%) too low for metals' oxides. It orders only 24 of 35 clear pairs of films rightly, and wrongly makes nitride faster than silica in dilute HF, and Ge slower than Si in H₂O₂.", "The continuum alone hydrates a small ion too weakly, so with few waters the separate reactants lie too high, by tens of kJ/mol where there are none, and the levels above them are too low. The barrier can still be much higher, with so little water to carry a proton or hydrate the group that leaves.", "In our oxidations by peroxides, ωB97M-V is on average 14 kJ/mol (about 12% of the barrier) above CCSD(T) at 100 highest saddles whose O–O is over 1.7 Å, by up to 49, but on average level with it at 292 shorter ones. So a barrier with a long O–O is probably too high, and its choice between two mechanisms with unlike O–O lengths is unreliable.", "The products' complex is the lowest oxidised form that was found, which may lie further steps beyond the last saddle."], "members": [{"member": "SiH₃–SiH₃", "ωB97M-V": 37.7, "PBE0-D3(BJ)": 29.8, "r²SCAN-D4": 24.8, "LC-ωPBE-D3(BJ)": 60.9, "CCSD(T)": 30.8, "ωB97M-V in C-PCM": 20.6}, {"member": "SiH₂(SiH₃)–SiH₃", "ωB97M-V": 36.5, "PBE0-D3(BJ)": 30.6, "r²SCAN-D4": 25.1, "LC-ωPBE-D3(BJ)": 60.7, "CCSD(T)": 31.6, "ωB97M-V in C-PCM": 19.3}, {"member": "SiH(SiH₃)₂–SiH₃", "ωB97M-V": 29.6, "PBE0-D3(BJ)": 35.0, "r²SCAN-D4": 27.9, "LC-ωPBE-D3(BJ)": 52.2, "CCSD(T)": 33.3, "ωB97M-V in C-PCM": 18.1}], "agreement": {"margin": 4.0, "all methods": {"on_each_member's_sign": {"agree": 3, "disagree": 0}, "on_each_pair's_order": {"agree": 0, "disagree": 2, "too_close_to_tell": 1}}, "PBE0-D3(BJ) against ωB97M-V": {"on_each_member's_sign": {"agree": 3, "disagree": 0}, "on_each_pair's_order": {"agree": 0, "disagree": 2, "too_close_to_tell": 1}, "mean_difference": -2.8, "mean_absolute_difference_as_percent_of_the_mean_size": 18.5, "mean_absolute_difference_in_changes_between_members_as_percent_of_their_mean_size": 164.2}, "r²SCAN-D4 against ωB97M-V": {"on_each_member's_sign": {"agree": 3, "disagree": 0}, "on_each_pair's_order": {"agree": 0, "disagree": 0, "too_close_to_tell": 3}, "mean_difference": -8.67, "mean_absolute_difference_as_percent_of_the_mean_size": 25.0, "mean_absolute_difference_in_changes_between_members_as_percent_of_their_mean_size": 138.3}, "LC-ωPBE-D3(BJ) against ωB97M-V": {"on_each_member's_sign": {"agree": 3, "disagree": 0}, "on_each_pair's_order": {"agree": 2, "disagree": 0, "too_close_to_tell": 1}, "mean_difference": 23.3, "mean_absolute_difference_as_percent_of_the_mean_size": 67.4, "mean_absolute_difference_in_changes_between_members_as_percent_of_their_mean_size": 19.8}, "CCSD(T) against ωB97M-V": {"on_each_member's_sign": {"agree": 3, "disagree": 0}, "on_each_pair's_order": {"agree": 0, "disagree": 0, "too_close_to_tell": 3}, "mean_difference": -2.7, "mean_absolute_difference_as_percent_of_the_mean_size": 14.9, "mean_absolute_difference_in_changes_between_members_as_percent_of_their_mean_size": 130.9}, "ωB97M-V in C-PCM against ωB97M-V": {"on_each_member's_sign": {"agree": 3, "disagree": 0}, "on_each_pair's_order": {"agree": 0, "disagree": 0, "too_close_to_tell": 3}, "mean_difference": -15.3, "mean_absolute_difference_as_percent_of_the_mean_size": 44.1, "mean_absolute_difference_in_changes_between_members_as_percent_of_their_mean_size": 70.4}}}]}